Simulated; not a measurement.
{"formula": "Nb3AsP6O24", "space_group": "R3", "property": "elastic stiffness", "method": {"name": "r²SCAN, from the stresses under strains of about 1% with the atoms relaxed, at 0 K", "program": "dft", "known_error": "In our tests of r²SCAN on semiconductors and insulators without moments, the bulk modulus was typically 6% from the measured one (167 crystals), and the shear modulus 4%, mostly too high (57)."}, "notes": ["The constants are the independent ones, in Voigt's notation, with x along a and y in the plane of a and b.", "The first three moduli are a polycrystal's, as Hill's means of Reuss's and Voigt's bounds, and they give the sound speeds and the Debye temperature. The hydrostatic bulk modulus is a single crystal's, in the limit of zero pressure. The minimum conductivity is Cahill's estimate of what vibrations alone would carry in the same solid fully disordered, at high temperature, and isn't the crystal's.", "An elastically stable crystal can still have unstable vibrations.", "The remaining notes are on the crystal's structure and ground state.", "The gap in r²SCAN is typically 20 to 30% too narrow, by our tests."], "values": {"bulk_modulus_GPa": 52.7, "shear_modulus_GPa": 33.3, "young_modulus_GPa": 82.5, "poisson_ratio": 0.24, "elastically_stable": true, "elastic_constants_GPa": {"C11": 101, "C12": 31.7, "C13": 36.2, "C33": 69.1, "C44": 43.4, "C14": -10.3, "C15": -2.2}, "density_g_per_cm3": 3.17, "hydrostatic_bulk_modulus_GPa": 52.0, "bulk_modulus_bounds_GPa": [52.0, 53.3], "shear_modulus_bounds_GPa": [31.1, 35.5], "universal_anisotropy_index": 0.73, "bulk_over_shear_modulus": 1.58, "young_moduli_along_x_y_z_GPa": [76.8, 76.8, 49.4], "linear_compressibilities_along_x_y_z_per_TPa": [5.01, 5.01, 9.22], "longitudinal_sound_speed_km_per_s": 5.54, "transverse_sound_speed_km_per_s": 3.24, "mean_sound_speed_km_per_s": 3.59, "debye_temperature_K": 442, "minimum_lattice_thermal_conductivity_W_per_m_K": 1.1}, "structure": {"cell": {"a": 8.66, "c": 22.363}, "sites": [["Nb", "3a", 0, 0, 0], ["Nb", "3a", 0, 0, 0.2161], ["Nb", "3a", 0, 0, 0.4956], ["As", "3a", 0, 0, 0.7098], ["P", "9b", 0.0089, 0.7293, 0.1059], ["P", "9b", 0.0543, 0.3866, 0.2735], ["O", "9b", 0.0207, 0.1952, 0.5493], ["O", "9b", 0.02, 0.8307, 0.1639], ["O", "9b", 0.069, 0.8625, 0.053], ["O", "9b", 0.0799, 0.8396, 0.7645], ["O", "9b", 0.1456, 0.4718, 0.9299], ["O", "9b", 0.1565, 0.6788, 0.113], ["O", "9b", 0.1797, 0.4495, 0.6199], ["O", "9b", 0.1858, 0.4516, 0.3247]], "relaxed_in": "r²SCAN", "starting_structure": "a guess, made by putting other elements into another crystal's structure, and relaxing or resizing it with learned potentials"}, "ground_state": {"method": "r²SCAN", "program": "dft", "energy_above_hull_meV_per_atom": 0, "magnetic_order": "none"}, "run_times": {"this_property": ["r²SCAN relaxation in a fixed cell for the elastic constants, 5 runs (34 atoms, 50 k-points): from 25 s (5 steps) to 96 s (8 steps) on 16 vCPUs (AMD EPYC), summing to 5.8 min."]}}